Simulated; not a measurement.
{"material": "Pm-3m ErMg(100) on Pnma LaRhO₃(100)", "family": "metals on semiconductors and insulators", "design": {"substrate": "LaRhO3", "film": "ErMg", "fit": 1}, "method": "One abrupt interface between two stoichiometric slabs in vacuum, at 0 K, with the film strained to the substrate. Indices are on the axes of each space group's standard setting. Each crystal was relaxed beforehand in r²SCAN+rVV10 in VASP. The learned potential PET-MAD ranked its faces and endings, and with D3 chose the arrangement, and but for magnetic metals and some other magnets set the film's thinning and inner displacements and each slab's far face, which DFT holds as they are. r²SCAN+rVV10 in our DFT code (PAW, 480 eV, dipole correction) relaxed up to 6 Å on each side of the interface, and the same atoms of each slab alone, for up to three pairs of endings. The values are those of the pair with the highest work of separation less the cost of its two cuts, which is the potential's less what the bare slabs gain in DFT. Band edges are those of the unstrained bulk crystals in HSE06, plus any spin–orbit shift from r²SCAN in VASP, lined up by the atoms' potentials in each slab's middle, and followed to the interface along any field there.", "check_against_measurements": {"summary": "The barriers were compared with published measurements on 249 pairs, whatever face was measured and with a pair's two barriers related by its measured gap, and were 0.45 eV off for electrons and 0.53 for holes (root mean square), with the largest misses on wide gaps. Their differences between two substrates under one metal beat predicting none, though for electrons only narrowly without the gaps of over 5 eV, but those between two metals on one substrate didn't: they were 0.44 eV off against 0.38, though 70% of those measured at 0.2 eV or more had the right sign. The works were compared with those of 62 pairs, mostly from liquid drops on ceramics or glass and then raised by 28% (the median by which the solid metals' calculated surface energies exceed their liquids' measured surface tensions), and were 0.76 J/m² too high on average, most of all on nitrides, SiC and diamond, and their differences were worse than predicting none (1.04 against 0.54 J/m²). The dipole is unchecked. Where two metals' barriers were calculated to differ by 0.65 eV or more, the measured difference was typically a third of that, so a ranking of metals is the calculation's, and may not hold in real contacts. The 25 electron barriers that were calculated at 0.6 eV or less, with 1.5 eV or more for holes, were 0.5 eV too low on average. About a fifth of the library was added after this comparison: most of its magnets, ordered alloys and semimetals, every crystal of over 24 atoms, and those with Pr, Nd or a noble gas. Eleven electron barriers with those metals, seven of them Cr's, were then 0.77 eV off, or 0.43 without Cr on BN, which was 2.2 eV too low. Three more were stopped unfinished.", "properties": {"electron barrier": {"bar": "missed, with an error in a change of substrate of 0.63 eV, against a bar of 0.40 and 1.31 for predicting no change", "least_change_taken_as_resolved": "0.65 eV"}, "hole barrier": {"bar": "missed, with an error in a change of substrate of 0.80 eV, against a bar of 0.40 and 1.71 for predicting no change", "least_change_taken_as_resolved": "0.8 eV"}}, "failed": {"a barrier's change between two metals on one substrate": "an error of 0.44 eV, against a bar of 0.40 and 0.38 for predicting no change", "work of separation": "an error in a change of 1.04 J/m², against a bar of 0.45 and 0.54 for predicting no change"}}, "known_limit": "Against measurements of liquid metals on crystals with a gap, this method's works of separation did worse than predicting no change. They are those of ideal, clean faces, and can be many times the measured ones, above all on diamond, SiC and nitrides. Where our DFT code holds a lanthanide's 4f shell in the core, it uses pslibrary's PAW files with an added f projector. That projector was set by agreement with VASP, so a repeat in VASP isn't wholly independent.", "warnings": ["The 4f electrons of Er are held in the core, as for a trivalent atom, by pslibrary's PAW files with an added f projector that was set by agreement with VASP.", "Nothing tests how far the two crystals would react in time, or whether this interface could be grown. Other faces, endings or oxygen contents can give very different values."], "caution": "Some of these results are doubtful; see the notes after them.", "substrate": {"formula": "LaRhO3", "space_group": "Pnma", "lattice_lengths_A": [5.721, 7.881, 5.514], "face": "(100)", "cells_in_the_ending": 1, "outer_planes_before_relaxing": "O, O at 0.6 Å, LaO at 1.5 Å, Rh₂O at 1.8 Å (the cut goes through a plane of O₂, and leaves it partly filled, with O)", "on_the_relaxed_bare_face": "each element's outermost atom lies at a depth of 0.0 Å for O, 0.8 Å for La and 1.1 Å for Rh", "hse06_gap_eV": 2.15, "r2scan_rvv10_gap_without_spin_orbit_coupling_eV": 0.87, "spin_orbit_coupling_included": true, "bare_ionisation_energy_eV": 6.26, "bare_electron_affinity_eV": 4.12}, "film": {"formula": "ErMg", "space_group": "Pm-3m", "lattice_lengths_A": [3.749, 3.749, 3.749], "face": "(100)", "cells_in_the_ending": 1, "outer_planes_before_relaxing": "Er, Mg at 1.9 Å", "on_the_relaxed_bare_face": "each element's outermost atom lies at a depth of 0.0 Å for Er and 1.8 Å for Mg", "note": "The lattice lengths are the unstrained crystal's, and the bare levels the strained film's.", "bare_work_function_eV": 3.09}, "fit": "6 cells of ErMg(100) on 2 of LaRhO₃(100), with [011] along [001], in 86.9 Å² and 208 atoms; the film is strained by +4.0% and −0.9% in the plane and −1.6% along its normal", "values": {"electron_barrier_eV": 0.34, "hole_barrier_eV": 1.81, "work_of_separation_J_per_m2": 5.88, "shortest_distance_across_A": 2.11, "interface_dipole_eV": -1.37}, "standard_errors": {"electron_barrier_eV": 0.2, "hole_barrier_eV": 0.2, "interface_dipole_eV": 0.2}, "definitions": {"electron_barrier_eV": "The substrate's conduction edge less the Fermi level.", "hole_barrier_eV": "The Fermi level less the substrate's valence edge.", "work_of_separation_J_per_m2": "The energy to part the interface into two relaxed slabs, with the film still strained.", "shortest_distance_across_A": "The shortest distance between an atom of the substrate and one of the film.", "interface_dipole_eV": "How far joining raises the film's levels against the substrate's, from where a common vacuum level puts them.", "standard_errors": "Rough allowances for tied endings, a field in a slab, charge in r²SCAN's bands or a semimetal's gap on the k-mesh. They aren't statistical, and leave out the method's own error."}, "search": ["the learned potential PET-MAD, with D3's dispersion, relaxed 32 placings of 4 pairs of endings, and has a work of separation of 4.68 J/m² for this one", "LaRhO₃ ends, before relaxing and in one cell of its face, in O, O at 0.6 Å, LaO at 1.5 Å, Rh₂O at 1.8 Å (the cut goes through a plane of O₂, and leaves it partly filled, with O)", "ErMg ends, before relaxing and in one cell of its face, in Er, Mg at 1.9 Å", "the potential has no spin, and was given Y in place of Er"], "other_endings": ["in the same DFT with LaRhO₃ ending in O₂, LaO at 0.9 Å, Rh₂O at 1.2 Å, La at 1.5 Å, which ranks 0.94 J/m² behind: electron barrier 0.31 eV, hole barrier 1.84 eV, dipole −0.64 eV and work of separation 4.82 J/m², with a bare ionisation energy of 5.56 eV for LaRhO₃ and Er–O nearest across (its joined cell's furthest atom, of Rh, moved 2.62 Å; less sure, for charge in r²SCAN's own bands, states deep in a bare slab's gap, a rearranged joined cell and the start of a reaction or of mixing)", "in the same DFT with ErMg ending in Mg, Er at 1.9 Å, which ranks 1.55 J/m² behind: electron barrier 0.41 eV, hole barrier 1.74 eV, dipole −0.95 eV and work of separation 4.34 J/m², with a bare work function of 3.58 eV for ErMg and Mg–O nearest across (its joined cell's furthest atom, of O, moved 2.43 Å; less sure, for a rearranged joined cell, a rearranged bare slab and the start of a reaction or of mixing)"], "bonding": "shortest distance across 2.11 Å (Er–O, the film's atom first); contacts within 1.17 times their covalent radii and 0.7 Å of both atoms' shortest: Er–O 19.6 per nm² at 2.11–2.41 Å, Mg–O 5.8 per nm² at 2.12–2.24 Å, Mg–Rh 3.5 per nm² at 2.45–2.82 Å, Er–Rh 5.8 per nm² at 2.57–2.83 Å", "structure": {"cell_A": [[5.514, 0.0, 0.0], [0.0, 15.763, 0.0], [0.0, 0.0, 50.4]], "symbols": "O O La O Rh Rh O La O O O O La O Rh Rh O La O O O O La O Rh Rh O La O O O O La O Rh Rh O La O O O O La O Rh Rh O La O O O O La O Rh Rh O La O O O O La O Rh Rh O La O O O O La O Rh Rh O La O O O O La O Rh Rh O La O O O O La O Rh Rh O La O O O O La O Rh Rh O La O O O O La O Rh Rh O La O O O O La O Rh Rh O La O O O O La O Rh Rh O La O O O O La O Rh Rh O La O O O O La O Rh Rh O La O O Mg Er Mg Er Mg Er Mg Er Mg Er Mg Er Mg Er Mg Er Mg Er Mg Er Mg Er Mg Er Mg Er Mg Er Mg Er Mg Er Mg Er Mg Er Mg Er Mg Er Mg Er Mg Er Mg Er Mg Er", "substrate_atoms": 160, "positions_from_the_learned_potential_A": [[0.77, 3.78, 6.63], [4.55, 15.75, 6.64], [5.41, 5.77, 7.46], [2.49, 1.83, 7.33], [2.89, 15.69, 7.72], [2.44, 3.7, 7.78], [3.09, 5.75, 7.76], [5.45, 1.83, 7.72], [1.23, 4.51, 9.07], [1.07, 7.5, 8.72], [4.05, 3.39, 9.13], [3.78, 0.3, 9.46], [2.69, 5.98, 10.23], [0.59, 1.95, 10.2], [0.02, 0.0, 10.46], [0.02, 3.88, 10.5], [5.0, 5.88, 10.61], [2.87, 2.02, 10.82], [1.66, 4.33, 11.68], [1.66, 7.54, 11.65], [4.44, 3.55, 12.21], [4.44, 0.39, 12.21], [0.08, 5.91, 13.01], [2.22, 1.97, 13.22], [2.76, 0.0, 13.35], [2.76, 3.94, 13.35], [3.29, 5.91, 13.49], [5.43, 1.97, 13.7], [1.08, 4.33, 14.5], [1.08, 7.49, 14.5], [3.83, 3.55, 15.07], [3.83, 0.39, 15.07], [2.67, 5.91, 15.87], [0.54, 1.97, 16.08], [0.0, 0.0, 16.22], [0.0, 3.94, 16.22], [4.98, 5.91, 16.35], [2.84, 1.97, 16.56], [1.68, 4.33, 17.36], [1.68, 7.49, 17.36], [4.44, 3.55, 17.93], [4.44, 0.39, 17.93], [0.08, 5.91, 18.73], [2.22, 1.97, 18.94], [2.76, 0.0, 19.08], [2.76, 3.94, 19.08], [3.29, 5.91, 19.21], [5.43, 1.97, 19.42], [1.08, 4.33, 20.22], [1.08, 7.49, 20.22], [3.83, 3.55, 20.79], [3.83, 0.39, 20.79], [2.67, 5.91, 21.59], [0.54, 1.97, 21.81], [0.0, 0.0, 21.94], [0.0, 3.94, 21.94], [4.98, 5.91, 22.07], [2.84, 1.97, 22.28], [1.68, 4.33, 23.08], [1.68, 7.49, 23.08], [4.34, 3.55, 23.69], [4.43, 0.42, 23.63], [0.1, 5.93, 24.41], [2.09, 1.92, 24.87], [2.75, 15.71, 24.76], [2.61, 3.91, 24.84], [3.29, 5.85, 24.93], [5.24, 1.96, 25.19], [0.93, 4.35, 26.14], [1.21, 7.44, 25.99], [3.55, 3.57, 26.58], [3.89, 0.12, 26.42], [2.61, 5.82, 27.17], [0.11, 1.93, 27.62], [5.09, 0.1, 28.42], [5.4, 3.89, 27.97], [4.81, 5.95, 28.75], [2.4, 1.69, 27.42], [1.74, 7.77, 29.19], [4.25, 3.43, 29.66], [0.77, 11.66, 6.63], [4.55, 7.87, 6.64], [5.41, 13.65, 7.46], [2.49, 9.72, 7.33], [2.89, 7.81, 7.72], [2.44, 11.58, 7.78], [3.09, 13.63, 7.76], [5.45, 9.71, 7.72], [1.23, 12.39, 9.07], [1.07, 15.38, 8.72], [4.05, 11.27, 9.13], [3.78, 8.18, 9.46], [2.69, 13.86, 10.23], [0.59, 9.83, 10.2], [0.02, 7.88, 10.46], [0.02, 11.76, 10.5], [5.0, 13.76, 10.61], [2.87, 9.9, 10.82], [1.66, 12.21, 11.68], [1.66, 15.42, 11.65], [4.44, 11.43, 12.21], [4.44, 8.27, 12.21], [0.08, 13.79, 13.01], [2.22, 9.85, 13.22], [2.76, 7.88, 13.35], [2.76, 11.82, 13.35], [3.29, 13.79, 13.49], [5.43, 9.85, 13.7], [1.08, 12.21, 14.5], [1.08, 15.37, 14.5], [3.83, 11.43, 15.07], [3.83, 8.27, 15.07], [2.67, 13.79, 15.87], [0.54, 9.85, 16.08], [0.0, 7.88, 16.22], [0.0, 11.82, 16.22], [4.98, 13.79, 16.35], [2.84, 9.85, 16.56], [1.68, 12.21, 17.36], [1.68, 15.37, 17.36], [4.44, 11.43, 17.93], [4.44, 8.27, 17.93], [0.08, 13.79, 18.73], [2.22, 9.85, 18.94], [2.76, 7.88, 19.08], [2.76, 11.82, 19.08], [3.29, 13.79, 19.21], [5.43, 9.85, 19.42], [1.08, 12.21, 20.22], [1.08, 15.37, 20.22], [3.83, 11.43, 20.79], [3.83, 8.27, 20.79], [2.67, 13.79, 21.59], [0.54, 9.85, 21.81], [0.0, 7.88, 21.94], [0.0, 11.82, 21.94], [4.98, 13.79, 22.07], [2.84, 9.85, 22.28], [1.68, 12.21, 23.08], [1.68, 15.37, 23.08], [4.5, 11.36, 23.67], [4.51, 8.31, 23.71], [0.2, 13.8, 24.45], [2.29, 9.83, 25.0], [2.8, 7.82, 24.81], [2.8, 11.83, 24.78], [3.37, 13.78, 24.8], [5.46, 9.91, 25.22], [1.25, 12.23, 26.01], [1.28, 15.36, 26.09], [3.92, 11.61, 26.47], [3.9, 8.03, 26.7], [2.85, 13.8, 27.12], [0.49, 9.94, 27.92], [5.47, 7.84, 28.11], [0.33, 11.95, 28.69], [4.74, 13.77, 29.13], [2.82, 9.88, 27.48], [2.46, 0.28, 29.45], [3.76, 9.77, 30.34], [0.87, 1.73, 43.77], [3.63, 1.73, 41.82], [0.87, 1.74, 39.91], [3.63, 1.74, 38.04], [0.87, 1.74, 36.2], [3.69, 1.75, 34.33], [1.05, 1.74, 32.5], [3.92, 1.45, 30.44], [0.87, 6.99, 43.77], [3.63, 6.99, 41.82], [0.87, 6.99, 39.91], [3.63, 6.99, 38.04], [0.87, 6.99, 36.2], [3.62, 7.0, 34.27], [0.88, 7.11, 32.51], [3.6, 7.42, 30.15], [3.63, 4.36, 43.77], [0.87, 4.36, 41.82], [3.63, 4.36, 39.91], [0.87, 4.36, 38.04], [3.63, 4.36, 36.2], [0.79, 4.38, 34.27], [3.37, 4.38, 32.35], [0.4, 4.64, 30.31], [0.87, 12.24, 43.77], [3.63, 12.24, 41.82], [0.87, 12.24, 39.91], [3.63, 12.24, 38.04], [0.87, 12.24, 36.2], [3.65, 12.21, 34.34], [0.94, 12.18, 32.42], [3.78, 12.12, 30.34], [3.63, 9.62, 43.77], [0.87, 9.62, 41.82], [3.63, 9.62, 39.91], [0.87, 9.62, 38.04], [3.63, 9.62, 36.2], [0.85, 9.63, 34.35], [3.52, 9.66, 32.41], [0.58, 9.61, 30.17], [3.63, 14.87, 43.77], [0.87, 14.87, 41.82], [3.63, 14.87, 39.91], [0.87, 14.87, 38.04], [3.63, 14.87, 36.2], [0.89, 14.85, 34.33], [3.65, 14.77, 32.62], [0.96, 14.75, 30.25]], "relaxed_positions_A": [[0.77, 3.78, 6.63], [4.55, 15.75, 6.64], [5.41, 5.77, 7.46], [2.49, 1.83, 7.33], [2.89, 15.69, 7.72], [2.44, 3.7, 7.78], [3.09, 5.75, 7.76], [5.45, 1.83, 7.72], [1.23, 4.51, 9.07], [1.07, 7.5, 8.72], [4.05, 3.39, 9.13], [3.78, 0.3, 9.46], [2.69, 5.98, 10.23], [0.59, 1.95, 10.2], [0.02, 0.0, 10.46], [0.02, 3.88, 10.5], [5.0, 5.88, 10.61], [2.87, 2.02, 10.82], [1.66, 4.33, 11.68], [1.66, 7.54, 11.65], [4.44, 3.55, 12.21], [4.44, 0.39, 12.21], [0.08, 5.91, 13.01], [2.22, 1.97, 13.22], [2.76, 0.0, 13.35], [2.76, 3.94, 13.35], [3.29, 5.91, 13.49], [5.43, 1.97, 13.7], [1.08, 4.33, 14.5], [1.08, 7.49, 14.5], [3.83, 3.55, 15.07], [3.83, 0.39, 15.07], [2.67, 5.91, 15.87], [0.54, 1.97, 16.08], [0.0, 0.0, 16.22], [0.0, 3.94, 16.22], [4.98, 5.91, 16.35], [2.84, 1.97, 16.56], [1.68, 4.33, 17.36], [1.68, 7.49, 17.36], [4.44, 3.55, 17.93], [4.44, 0.39, 17.93], [0.08, 5.91, 18.73], [2.22, 1.97, 18.94], [2.76, 0.0, 19.08], [2.76, 3.94, 19.08], [3.29, 5.91, 19.21], [5.43, 1.97, 19.42], [1.08, 4.33, 20.22], [1.08, 7.49, 20.22], [3.83, 3.55, 20.79], [3.83, 0.39, 20.79], [2.67, 5.91, 21.59], [0.54, 1.97, 21.81], [0.0, 0.0, 21.94], [0.0, 3.94, 21.94], [4.98, 5.91, 22.07], [2.84, 1.97, 22.28], [1.68, 4.33, 23.08], [1.68, 7.49, 23.08], [4.43, 3.47, 23.65], [4.41, 0.4, 23.64], [0.12, 5.95, 24.42], [2.1, 1.97, 24.86], [2.69, 15.78, 24.81], [2.73, 3.92, 24.77], [3.32, 5.89, 24.85], [5.27, 1.84, 25.21], [1.11, 4.39, 25.94], [1.18, 7.51, 26.01], [3.77, 3.63, 26.49], [3.7, 0.37, 26.56], [2.64, 5.87, 27.14], [-1.09, 3.1, 29.18], [4.44, -0.94, 30.89], [5.73, 3.77, 27.65], [3.84, 6.16, 29.24], [2.51, 2.1, 27.69], [0.74, 7.69, 30.07], [5.06, 3.61, 31.91], [0.77, 11.66, 6.63], [4.55, 7.87, 6.64], [5.41, 13.65, 7.46], [2.49, 9.72, 7.33], [2.89, 7.81, 7.72], [2.44, 11.58, 7.78], [3.09, 13.63, 7.76], [5.45, 9.71, 7.72], [1.23, 12.39, 9.07], [1.07, 15.38, 8.72], [4.05, 11.27, 9.13], [3.78, 8.18, 9.46], [2.69, 13.86, 10.23], [0.59, 9.83, 10.2], [0.02, 7.88, 10.46], [0.02, 11.76, 10.5], [5.0, 13.76, 10.61], [2.87, 9.9, 10.82], [1.66, 12.21, 11.68], [1.66, 15.42, 11.65], [4.44, 11.43, 12.21], [4.44, 8.27, 12.21], [0.08, 13.79, 13.01], [2.22, 9.85, 13.22], [2.76, 7.88, 13.35], [2.76, 11.82, 13.35], [3.29, 13.79, 13.49], [5.43, 9.85, 13.7], [1.08, 12.21, 14.5], [1.08, 15.37, 14.5], [3.83, 11.43, 15.07], [3.83, 8.27, 15.07], [2.67, 13.79, 15.87], [0.54, 9.85, 16.08], [0.0, 7.88, 16.22], [0.0, 11.82, 16.22], [4.98, 13.79, 16.35], [2.84, 9.85, 16.56], [1.68, 12.21, 17.36], [1.68, 15.37, 17.36], [4.44, 11.43, 17.93], [4.44, 8.27, 17.93], [0.08, 13.79, 18.73], [2.22, 9.85, 18.94], [2.76, 7.88, 19.08], [2.76, 11.82, 19.08], [3.29, 13.79, 19.21], [5.43, 9.85, 19.42], [1.08, 12.21, 20.22], [1.08, 15.37, 20.22], [3.83, 11.43, 20.79], [3.83, 8.27, 20.79], [2.67, 13.79, 21.59], [0.54, 9.85, 21.81], [0.0, 7.88, 21.94], [0.0, 11.82, 21.94], [4.98, 13.79, 22.07], [2.84, 9.85, 22.28], [1.68, 12.21, 23.08], [1.68, 15.37, 23.08], [4.48, 11.4, 23.67], [4.47, 8.32, 23.68], [0.15, 13.74, 24.44], [2.22, 9.84, 24.91], [2.76, 7.85, 24.8], [2.76, 11.84, 24.78], [3.32, 13.81, 24.78], [5.36, 9.87, 25.31], [1.21, 12.12, 26.03], [1.11, 15.42, 26.03], [3.84, 11.63, 26.5], [3.82, 8.21, 26.62], [2.7, 13.84, 27.09], [0.29, 9.6, 27.97], [4.95, 7.79, 28.37], [0.35, 12.58, 29.63], [2.93, 14.13, 29.41], [2.56, 9.99, 27.49], [1.9, 1.6, 30.15], [3.22, 9.98, 30.2], [0.4, 2.13, 43.59], [3.16, 2.13, 41.65], [0.4, 2.13, 39.74], [3.16, 2.13, 37.87], [0.4, 2.13, 36.03], [3.18, 2.21, 34.4], [1.17, 2.24, 32.03], [3.93, 1.89, 30.84], [0.4, 7.38, 43.59], [3.16, 7.38, 41.65], [0.4, 7.38, 39.74], [3.16, 7.38, 37.87], [0.4, 7.38, 36.03], [3.13, 7.32, 34.13], [0.29, 7.48, 32.2], [2.89, 7.69, 30.39], [3.16, 4.75, 43.59], [0.4, 4.75, 41.65], [3.16, 4.76, 39.74], [0.4, 4.76, 37.87], [3.16, 4.76, 36.03], [0.39, 4.61, 33.83], [3.18, 4.74, 32.32], [-0.12, 4.89, 29.99], [0.4, 12.64, 43.59], [3.16, 12.64, 41.65], [0.4, 12.64, 39.74], [3.16, 12.64, 37.87], [0.4, 12.64, 36.03], [3.1, 12.54, 34.26], [0.25, 12.74, 32.24], [2.95, 12.25, 30.46], [3.16, 10.01, 43.59], [0.4, 10.01, 41.65], [3.16, 10.01, 39.74], [0.4, 10.01, 37.87], [3.16, 10.01, 36.03], [0.39, 10.02, 34.18], [3.14, 9.94, 32.44], [-0.02, 9.98, 30.08], [3.16, 15.26, 43.59], [0.4, 15.26, 41.65], [3.16, 15.26, 39.74], [0.4, 15.26, 37.87], [3.16, 15.26, 36.03], [0.38, 15.38, 34.12], [3.12, 15.24, 32.91], [1.41, 15.29, 30.4]], "largest_force_eV_per_A": 0.019}, "notes_on_the_results": {"warnings": ["LaRhO₃'s bare levels, and so the dipole, are those of its partly filled plane, and may be far from a real surface's. So may the line-up, where the crystals hardly bond.", "The Fermi level has reached r²SCAN's own conduction band, whose carriers hold it back, so the barriers are less sure. The edges are read just behind the relaxed atoms.", "The joined cell has rearranged, moving an atom of Rh in LaRhO₃ by 3.5 Å, and another search could end elsewhere.", "The crystals have begun to react or mix, and the values include that. These atoms have lost at least half of their shortest bonds to their own crystal, and are bonded to the other: 2 O of LaRhO₃ (from Rh to Er), 2 Rh of LaRhO₃ (from O to Mg) and 3 O of LaRhO₃ (from Rh to Mg).", "Alone, the slab of LaRhO₃ has rearranged, moving an atom of O by 1.3 Å. Its bare levels are that slab's, and the work is measured against it."]}, "run_times": ["structure search with the learned potential PET-MAD and D3 (208 atoms): 493 s on 16 vCPUs (AMD EPYC).", "r²SCAN+rVV10 potentials and edges of a bulk crystal in our DFT code (20 atoms): 6 s on 16 vCPUs (AMD EPYC).", "HSE06 band edges of a bulk crystal in our DFT code (20 atoms): 7 s on 60 vCPUs (AMD EPYC).", "r²SCAN+rVV10 relaxation of a slab in our DFT code, 9 runs (48 to 208 atoms): 41 to 3,794 s each on 16 vCPUs (AMD EPYC, Intel Xeon).", "r²SCAN+rVV10 single point of a slab in our DFT code, 3 runs (208 atoms): 266 to 400 s each on 60 vCPUs (Intel Xeon).", "r²SCAN+rVV10 single point of a slab in our DFT code, 4 runs (48 to 160 atoms): 27 to 430 s each on 16 vCPUs (Intel Xeon)."]}